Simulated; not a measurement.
{"formula": "Ca2Zn7F18", "space_group": "P-1", "property": "Bader charges", "method": {"name": "r²SCAN, with Bader's analysis of the density", "program": "our DFT code", "known_error": "In our tests on over 100 crystals, our DFT code's and VASP's mean charges of an element differed by 0.01 e in the median, and by about 0.3 e at most, in perchlorates, where our DFT code's match a calculation with all the electrons."}, "notes": ["A Bader charge is not an oxidation state: in a salt it's usually smaller, and in an alloy it also counts how the atoms share the space.", "Our own script averages the atoms' charges, and gives any maximum of the density on a bond between two like atoms of a non-metal or metalloid to those atoms.", "The remaining notes are on the crystal's structure and ground state.", "The gap of a halide in r²SCAN is typically 25 to 35% too narrow, by our tests."], "structure": {"cell": {"a": 6.643, "b": 7.16, "c": 7.447, "alpha": 92.78, "beta": 96.27, "gamma": 112.72}, "sites": [["Ca", "2i", 0.3408, 0.7614, 0.1357], ["Zn", "1a", 0, 0, 0], ["Zn", "2i", 0.1992, 0.3765, 0.7249], ["Zn", "2i", 0.205, 0.8619, 0.6663], ["Zn", "2i", 0.3818, 0.2947, 0.3711], ["F", "2i", 0.027, 0.2653, 0.9229], ["F", "2i", 0.0754, 0.1341, 0.2616], ["F", "2i", 0.105, 0.7522, 0.4151], ["F", "2i", 0.2019, 0.6428, 0.8272], ["F", "2i", 0.3042, 0.165, 0.619], ["F", "2i", 0.3114, 0.5161, 0.503], ["F", "2i", 0.3123, 0.0368, 0.951], ["F", "2i", 0.4597, 0.4955, 0.1791], ["F", "2i", 0.4712, 0.0694, 0.3131]], "relaxed_in": "r²SCAN", "starting_structure": "a guess, made by putting other elements into another crystal's structure, and relaxing or resizing it with learned potentials"}, "values": {"mean_charges_e": {"Ca": 1.73, "Zn": 1.51, "F": -0.78}, "mean_basin_volumes_Å3": {"Ca": 12.6, "Zn": 8.7, "F": 13.2}}, "ground_state": {"method": "r²SCAN", "program": "our DFT code", "energy_above_hull_meV_per_atom": 61, "magnetic_order": "none"}, "run_times": {"this_property": ["Our DFT code, r²SCAN single point with Bader charges (27 atoms, 140 k-points): 26 s on 16 vCPUs (AMD EPYC)."]}}